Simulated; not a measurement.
{"material": "amorphous Si₈₂Ta₁₈ oxynitride with 11% N", "family": "silicate, aluminate and oxynitride glasses", "design": {"Al": 0, "Mg": 0, "Sr": 0, "La": 0, "Y": 0, "Sc": 0, "Ta": 18, "Ti": 0, "nitrogen": 11}, "nominal_atomic_percent": {"Si": 27.51, "Ta": 6.04, "O": 59.15, "N": 7.31}, "method": "One small cell of this glass, which a learned potential quenched from the melt. r²SCAN in the DFT code relaxed the atoms without spin, in a cell whose volume the potential had set, and HSE06 was run on the result. A gap lies between a cell's highest filled and lowest empty levels at Γ, so tail and defect states count. The formation energy is from the elements' crystals and O₂ and N₂ molecules, with no correction. The quench is many orders of magnitude faster than any real melt's, and the glass has no hydrogen or pores, so a deposited film may be denser or lighter. This composition may crystallise, unmix or lose nitrogen when it is really melted.", "check_against_measurements": "None of these values has been checked against measurements.", "atoms_in_the_cell": {"N": 5, "O": 47, "Si": 21, "Ta": 5}, "shows_crystalline_order": false, "formation_energy_ev_per_atom": -2.702, "r2scan_gap_ev": 3.263, "hse06_gap_ev": 4.269, "relaxation": {"converged": true, "steps": 8, "energy_change_ev": -0.171, "largest_force_left_ev_per_angstrom": 0.043}, "structure_from_the_learned_potential": {"cubic_cell_side_angstrom": 10.498, "positions_angstrom": {"N": [[2.988, 0.711, 1.665], [4.139, 4.352, 7.105], [0.741, 5.706, 4.366], [1.437, 9.146, 2.755], [3.921, 7.884, 4.05]], "O": [[1.526, 3.196, 5.359], [4.036, 10.023, 8.622], [5.231, 9.81, 2.598], [8.354, 5.999, 1.814], [10.0, 1.594, 4.75], [5.431, 3.541, 4.883], [9.204, 8.611, 5.726], [7.781, 3.856, 0.402], [3.266, 4.945, 4.482], [5.166, 4.32, 10.084], [2.143, 4.766, 9.356], [8.084, 1.93, 6.448], [5.243, 1.939, 2.762], [2.198, 9.349, 10.15], [8.464, 6.356, 4.589], [9.364, 0.996, 8.669], [1.846, 6.615, 2.189], [9.158, 4.014, 5.315], [9.391, 3.573, 2.452], [0.427, 8.101, 8.029], [0.407, 3.574, 0.412], [7.357, 7.989, 0.489], [7.071, 5.804, 9.292], [0.19, 3.224, 8.361], [6.64, 8.302, 5.021], [0.48, 1.379, 2.098], [1.258, 8.164, 5.57], [8.332, 8.369, 3.043], [4.698, 8.646, 6.571], [0.186, 7.744, 0.18], [8.642, 7.77, 8.85], [3.616, 2.121, 8.937], [6.978, 3.084, 8.662], [1.383, 1.151, 9.533], [7.524, 2.155, 4.036], [1.901, 0.787, 4.308], [5.318, 6.153, 5.583], [6.438, 10.494, 7.759], [1.567, 3.65, 2.781], [3.812, 8.012, 1.247], [0.932, 1.137, 6.895], [6.021, 7.229, 2.511], [10.215, 5.659, 9.29], [5.993, 8.137, 8.762], [10.014, 6.266, 6.583], [5.05, 0.76, 0.308], [6.747, 4.178, 2.724]], "Si": [[8.714, 2.494, 5.044], [6.756, 4.304, 9.752], [4.742, 8.246, 2.549], [6.178, 2.943, 3.599], [8.108, 4.407, 1.891], [9.744, 5.518, 5.159], [0.394, 1.597, 8.367], [0.346, 3.005, 1.921], [8.162, 7.956, 4.633], [5.132, 7.729, 5.31], [10.461, 7.841, 6.495], [4.528, 4.73, 5.533], [1.011, 1.655, 5.353], [4.679, 0.691, 1.893], [1.765, 4.36, 4.236], [0.579, 4.328, 9.496], [7.548, 7.403, 1.975], [5.267, 9.306, 7.924], [10.148, 7.289, 9.225], [1.681, 0.403, 2.715], [7.218, 7.407, 9.479]], "Ta": [[7.621, 1.409, 8.091], [3.768, 3.946, 8.822], [1.825, 8.209, 1.076], [1.95, 7.492, 3.921], [3.18, 0.516, 10.017]]}}, "structure_relaxed_by_dft": {"cubic_cell_side_angstrom": 10.498, "positions_angstrom": {"N": [[2.984, 0.721, 1.66], [4.087, 4.359, 7.127], [0.711, 5.691, 4.337], [1.453, 9.108, 2.701], [3.951, 7.918, 4.049]], "O": [[1.522, 3.179, 5.354], [4.101, 10.036, 8.664], [5.247, 9.835, 2.596], [8.347, 5.997, 1.807], [9.978, 1.608, 4.717], [5.388, 3.586, 4.877], [9.226, 8.602, 5.711], [7.778, 3.822, 0.42], [3.213, 5.001, 4.511], [5.182, 4.321, 10.086], [2.119, 4.807, 9.406], [8.068, 1.944, 6.423], [5.216, 1.976, 2.759], [2.206, 9.374, 10.19], [8.444, 6.355, 4.584], [9.356, 1.014, 8.66], [1.965, 6.598, 2.214], [9.13, 4.02, 5.31], [9.38, 3.57, 2.469], [0.451, 8.069, 8.013], [0.378, 3.559, 0.414], [7.384, 8.002, 0.493], [7.115, 5.795, 9.327], [0.227, 3.221, 8.348], [6.656, 8.308, 5.026], [0.441, 1.359, 2.084], [1.264, 8.123, 5.536], [8.358, 8.368, 3.041], [4.729, 8.686, 6.584], [0.227, 7.666, 0.147], [8.658, 7.774, 8.83], [3.563, 2.167, 8.987], [6.977, 3.06, 8.687], [1.363, 1.121, 9.523], [7.479, 2.16, 4.037], [1.859, 0.763, 4.288], [5.277, 6.179, 5.621], [6.515, 10.46, 7.819], [1.559, 3.601, 2.789], [3.842, 8.058, 1.229], [0.892, 1.126, 6.869], [6.038, 7.253, 2.513], [10.157, 5.625, 9.254], [6.001, 8.097, 8.772], [10.014, 6.259, 6.57], [5.043, 0.768, 0.319], [6.746, 4.201, 2.739]], "Si": [[8.695, 2.508, 5.009], [6.76, 4.294, 9.766], [4.761, 8.273, 2.528], [6.143, 2.973, 3.598], [8.102, 4.407, 1.894], [9.728, 5.522, 5.147], [0.411, 1.598, 8.358], [0.33, 2.987, 1.922], [8.175, 7.956, 4.624], [5.146, 7.758, 5.321], [10.476, 7.821, 6.482], [4.484, 4.759, 5.56], [0.989, 1.65, 5.33], [4.675, 0.708, 1.901], [1.731, 4.352, 4.229], [0.572, 4.322, 9.499], [7.562, 7.411, 1.979], [5.312, 9.304, 7.955], [10.152, 7.259, 9.197], [1.663, 0.394, 2.688], [7.247, 7.4, 9.495]], "Ta": [[7.641, 1.427, 8.077], [3.744, 3.978, 8.859], [1.861, 8.148, 1.05], [1.998, 7.458, 3.905], [3.187, 0.516, 10.035]]}}, "run_times": ["a learned potential's quench at 7 K/ps in LAMMPS, 4 melts to a run, 4 runs (399 to 402 atoms): 4,337 to 4,388 s each on 4 vCPUs (AMD EPYC).", "a learned potential's quench of 6 small cells in LAMMPS (78 atoms): 231 s on 4 vCPUs (AMD EPYC).", "r²SCAN relaxation, 6 runs (77 to 83 atoms): 24 to 78 s each on 16 vCPUs (AMD EPYC, Intel Xeon).", "r²SCAN single point, 6 runs (77 to 83 atoms): 6 to 13 s each on 16 vCPUs (AMD EPYC).", "HSE06 single point, 6 runs (77 to 83 atoms): 30 to 66 s each on 16 vCPUs (AMD EPYC)."]}